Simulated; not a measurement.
{"material": "Fd-3m LiZn(100) on R-3m BaSiF₆(10-10)", "family": "metals on semiconductors and insulators", "design": {"substrate": "BaSiF6", "film": "LiZn", "fit": 1}, "method": "One abrupt interface between two stoichiometric slabs in vacuum, at 0 K, with the film strained to the substrate. Indices are on the axes of each space group's standard setting. Each crystal was relaxed beforehand in r²SCAN+rVV10 in VASP. The learned potential PET-MAD ranked its faces and endings, and with D3 chose the arrangement, and but for magnetic metals and some other magnets set the film's thinning and inner displacements and each slab's far face, which DFT holds as they are. r²SCAN+rVV10 in our DFT code (PAW, 480 eV, dipole correction) relaxed up to 6 Å on each side of the interface, and the same atoms of each slab alone, for up to three pairs of endings. The values are those of the pair with the highest work of separation less the cost of its two cuts, which is the potential's less what the bare slabs gain in DFT. Band edges are those of the unstrained bulk crystals in HSE06, plus any spin–orbit shift from r²SCAN in VASP, lined up by the atoms' potentials in each slab's middle, and followed to the interface along any field there.", "check_against_measurements": {"summary": "The barriers were compared with published measurements on 249 pairs, whatever face was measured and with a pair's two barriers related by its measured gap, and were 0.45 eV off for electrons and 0.53 for holes (root mean square), with the largest misses on wide gaps. Their differences between two substrates under one metal beat predicting none, though for electrons only narrowly without the gaps of over 5 eV, but those between two metals on one substrate didn't: they were 0.44 eV off against 0.38, though 70% of those measured at 0.2 eV or more had the right sign. The works were compared with those of 62 pairs, mostly from liquid drops on ceramics or glass and then raised by 28% (the median by which the solid metals' calculated surface energies exceed their liquids' measured surface tensions), and were 0.76 J/m² too high on average, most of all on nitrides, SiC and diamond, and their differences were worse than predicting none (1.04 against 0.54 J/m²). The dipole is unchecked. Where two metals' barriers were calculated to differ by 0.65 eV or more, the measured difference was typically a third of that, so a ranking of metals is the calculation's, and may not hold in real contacts. The 25 electron barriers that were calculated at 0.6 eV or less, with 1.5 eV or more for holes, were 0.5 eV too low on average. About a fifth of the library was added after this comparison: most of its magnets, ordered alloys and semimetals, every crystal of over 24 atoms, and those with Pr, Nd or a noble gas. Eleven electron barriers with those metals, seven of them Cr's, were then 0.77 eV off, or 0.43 without Cr on BN, which was 2.2 eV too low. Three more were stopped unfinished.", "properties": {"electron barrier": {"bar": "missed, with an error in a change of substrate of 0.63 eV, against a bar of 0.40 and 1.31 for predicting no change", "least_change_taken_as_resolved": "0.65 eV"}, "hole barrier": {"bar": "missed, with an error in a change of substrate of 0.80 eV, against a bar of 0.40 and 1.71 for predicting no change", "least_change_taken_as_resolved": "0.8 eV"}}, "failed": {"a barrier's change between two metals on one substrate": "an error of 0.44 eV, against a bar of 0.40 and 0.38 for predicting no change", "work of separation": "an error in a change of 1.04 J/m², against a bar of 0.45 and 0.54 for predicting no change"}}, "known_limit": "Against measurements of liquid metals on crystals with a gap, this method's works of separation did worse than predicting no change. They are those of ideal, clean faces, and can be many times the measured ones, above all on diamond, SiC and nitrides.", "warnings": ["Nothing tests how far the two crystals would react in time, or whether this interface could be grown. Other faces, endings or oxygen contents can give very different values."], "caution": "Some of these results are doubtful; see the notes after them.", "substrate": {"formula": "BaSiF6", "space_group": "R-3m", "lattice_lengths_A": [7.131, 7.131, 6.939], "face": "(10-10)", "cells_in_the_ending": 1, "outer_planes_before_relaxing": "F, F₂ at 0.7 Å, BaSi at 1.4 Å, F₃ at 2.1 Å", "on_the_relaxed_bare_face": "each element's outermost atom lies at a depth of 0.0 Å for F, 1.3 Å for Si and 1.4 Å for Ba", "hse06_gap_eV": 10.32, "r2scan_rvv10_gap_without_spin_orbit_coupling_eV": 8.84, "spin_orbit_coupling_included": true, "bare_ionisation_energy_eV": 10.56, "bare_electron_affinity_eV": 0.24}, "film": {"formula": "LiZn", "space_group": "Fd-3m", "lattice_lengths_A": [6.076, 6.076, 6.076], "face": "(100)", "cells_in_the_ending": 1, "outer_planes_before_relaxing": "LiZn, LiZn at 1.5 Å", "on_the_relaxed_bare_face": "each element's outermost atom lies at a depth of 0.0 Å for Li and 0.4 Å for Zn", "note": "The lattice lengths are the unstrained crystal's, and the bare levels the strained film's.", "bare_work_function_eV": 3.36}, "fit": "5 cells of LiZn(100) on 2 of BaSiF₆(10-10), with [031] along [1-213], in 99.0 Å² and 224 atoms; the film is strained by +5.0% and +2.1% in the plane and −3.5% along its normal", "values": {"electron_barrier_eV": 2.45, "hole_barrier_eV": 7.86, "work_of_separation_J_per_m2": 0.38, "shortest_distance_across_A": 1.86, "interface_dipole_eV": 0.67}, "standard_errors": {}, "definitions": {"electron_barrier_eV": "The substrate's conduction edge less the Fermi level.", "hole_barrier_eV": "The Fermi level less the substrate's valence edge.", "work_of_separation_J_per_m2": "The energy to part the interface into two relaxed slabs, with the film still strained.", "shortest_distance_across_A": "The shortest distance between an atom of the substrate and one of the film.", "interface_dipole_eV": "How far joining raises the film's levels against the substrate's, from where a common vacuum level puts them."}, "search": ["the learned potential PET-MAD, with D3's dispersion, relaxed 32 placings, and has a work of separation of 0.71 J/m² for this one", "BaSiF₆ ends, before relaxing and in one cell of its face, in F, F₂ at 0.7 Å, BaSi at 1.4 Å, F₃ at 2.1 Å", "LiZn ends, before relaxing and in one cell of its face, in LiZn, LiZn at 1.5 Å"], "other_endings": [], "bonding": "shortest distance across 1.86 Å (Li–F, the film's atom first); contacts within 1.17 times their covalent radii and 0.7 Å of both atoms' shortest: Li–F 5.1 per nm² at 1.86–2.01 Å, Zn–Ba 1.0 per nm² at 3.47 Å", "structure": {"cell_A": [[6.939, 7.131, 0.0], [-6.938, 7.131, 0.0], [0.0, 0.0, 44.8]], "symbols": "F F F Ba Si F F F F F F Ba Si F F F F F F Ba Si F F F F F F Ba Si F F F F F F Ba Si F F F F F F Ba Si F F F F F F Ba Si F F F F F F Ba Si F F F F F F Ba Si F F F F F F Ba Si F F F F F F Ba Si F F F F F F Ba Si F F F F F F Ba Si F F F F F F Ba Si F F F F F F Ba Si F F F F F F Ba Si F F F F F F Ba Si F F F F F F Ba Si F F F Li Zn Li Zn Li Zn Li Zn Li Zn Li Zn Li Zn Li Zn Li Zn Li Zn Li Zn Li Zn Li Zn Li Zn Li Zn Li Zn Li Zn Li Zn Li Zn Li Zn Li Zn Li Zn Li Zn Li Zn Li Zn Li Zn Li Zn Li Zn Li Zn Li Zn Li Zn Li Zn Li Zn Li Zn Li Zn Li Zn Li Zn Li Zn Li Zn Li Zn", "substrate_atoms": 144, "positions_from_the_learned_potential_A": [[4.62, 7.13, 6.77], [-0.24, 8.31, 7.43], [-0.24, 13.1, 7.43], [2.18, 7.13, 8.25], [5.69, 7.13, 8.07], [4.69, 5.93, 8.79], [-2.26, 8.33, 8.79], [0.15, 3.57, 8.89], [6.65, 7.14, 9.51], [2.2, 4.74, 9.43], [2.19, 2.39, 9.43], [-2.22, 10.7, 10.21], [1.2, 3.57, 10.18], [0.26, 2.37, 10.93], [0.26, 4.76, 10.93], [2.46, 7.13, 10.93], [2.27, 3.57, 11.49], [-2.48, 8.31, 11.61], [4.46, 5.95, 11.61], [6.92, 7.13, 12.27], [3.47, 7.13, 12.3], [2.47, 5.94, 12.99], [-4.47, 8.32, 12.99], [-2.16, 10.7, 12.99], [4.47, 7.13, 13.67], [-0.16, 11.88, 13.67], [-0.16, 9.51, 13.67], [2.31, 3.57, 14.36], [-1.16, 10.7, 14.36], [-2.16, 9.51, 15.05], [-2.16, 11.88, 15.05], [0.16, 7.13, 15.05], [-0.16, 10.7, 15.73], [-4.78, 8.32, 15.73], [2.16, 5.94, 15.73], [4.63, 7.13, 16.42], [1.16, 7.13, 16.42], [0.16, 5.94, 17.1], [0.16, 1.19, 17.1], [2.47, 3.57, 17.11], [2.16, 7.13, 17.79], [4.47, 4.75, 17.79], [-2.47, 9.51, 17.79], [0.0, 10.7, 18.48], [3.47, 3.57, 18.48], [-4.47, 9.51, 19.16], [2.47, 4.75, 19.16], [4.78, 7.13, 19.16], [-2.47, 10.7, 19.85], [-0.16, 8.32, 19.85], [-0.16, 13.07, 19.85], [2.32, 7.14, 20.41], [5.79, 7.14, 20.52], [4.79, 5.96, 21.26], [-2.14, 8.31, 21.24], [0.1, 3.47, 21.5], [6.79, 7.15, 21.91], [2.08, 4.73, 22.05], [2.14, 2.36, 22.14], [-2.35, 10.7, 22.48], [1.15, 3.55, 22.8], [0.23, 2.38, 23.64], [0.14, 4.73, 23.52], [2.57, 7.05, 23.37], [2.21, 3.64, 24.16], [-2.44, 8.36, 24.05], [4.58, 5.91, 24.15], [-6.81, 7.01, 24.58], [-3.39, 7.12, 24.7], [2.65, 6.1, 25.56], [-4.44, 8.31, 25.4], [-2.38, 7.18, 26.07], [-2.32, 7.13, 6.77], [-0.24, 1.18, 7.43], [-0.24, 5.97, 7.43], [-4.76, 7.13, 8.25], [-1.25, 7.13, 8.07], [-2.25, 5.93, 8.79], [4.68, 8.33, 8.79], [0.15, 10.7, 8.89], [-0.28, 7.14, 9.51], [2.2, 11.87, 9.43], [2.19, 9.52, 9.43], [-2.22, 3.57, 10.21], [1.2, 10.7, 10.18], [0.26, 9.5, 10.93], [0.26, 11.89, 10.93], [-4.48, 7.13, 10.93], [2.27, 10.7, 11.49], [4.46, 8.31, 11.61], [-2.48, 5.95, 11.61], [-0.01, 7.13, 12.27], [-3.47, 7.13, 12.3], [-4.47, 5.94, 12.99], [2.47, 8.32, 12.99], [-2.16, 3.57, 12.99], [-2.47, 7.13, 13.67], [-0.16, 4.75, 13.67], [-0.16, 2.38, 13.67], [2.31, 10.7, 14.36], [-1.16, 3.57, 14.36], [-2.16, 2.38, 15.05], [-2.16, 4.75, 15.05], [-6.78, 7.13, 15.05], [-0.16, 3.57, 15.73], [2.16, 8.32, 15.73], [-4.78, 5.94, 15.73], [-2.31, 7.13, 16.42], [-5.78, 7.13, 16.42], [0.16, 13.07, 17.1], [0.16, 8.32, 17.1], [2.47, 10.7, 17.11], [-4.78, 7.13, 17.79], [-2.47, 4.75, 17.79], [4.47, 9.51, 17.79], [0.0, 3.57, 18.48], [3.47, 10.7, 18.48], [2.47, 9.51, 19.16], [-4.47, 4.75, 19.16], [-2.16, 7.13, 19.16], [-2.47, 3.57, 19.85], [-0.16, 1.19, 19.85], [-0.16, 5.94, 19.85], [-4.63, 7.13, 20.42], [-1.15, 7.13, 20.51], [-2.14, 5.95, 21.24], [4.78, 8.32, 21.21], [0.09, 10.63, 21.34], [-0.13, 7.12, 21.91], [2.07, 11.88, 21.9], [2.1, 9.47, 21.98], [-2.4, 3.59, 22.5], [1.14, 10.69, 22.66], [0.15, 9.53, 23.44], [0.11, 11.87, 23.35], [-4.38, 7.09, 23.34], [2.16, 10.76, 23.97], [4.58, 8.29, 23.85], [-2.36, 5.95, 24.06], [0.11, 7.16, 24.54], [3.61, 7.19, 24.67], [-4.36, 5.96, 25.44], [2.66, 8.45, 25.31], [4.68, 7.42, 26.0], [-1.03, 8.8, 38.03], [1.74, 10.24, 37.59], [1.06, 8.1, 36.29], [-0.34, 10.95, 36.4], [1.75, 10.24, 34.83], [-1.02, 8.81, 34.94], [-0.33, 10.95, 33.47], [1.06, 8.1, 33.46], [-1.06, 8.82, 32.01], [1.8, 10.28, 32.0], [1.02, 8.09, 30.71], [-0.25, 10.96, 30.55], [1.88, 10.09, 29.22], [-1.11, 8.86, 29.18], [-0.29, 10.92, 27.67], [0.9, 8.0, 28.03], [3.13, 7.38, 38.03], [-1.03, 1.69, 37.59], [5.22, 6.68, 36.29], [3.82, 9.53, 36.4], [-1.03, 1.68, 34.83], [3.14, 7.39, 34.94], [3.83, 9.53, 33.47], [5.22, 6.67, 33.46], [3.16, 7.38, 32.01], [-0.99, 1.69, 32.06], [5.3, 6.81, 30.58], [4.0, 9.45, 30.51], [-0.79, 1.69, 28.73], [3.09, 7.39, 29.19], [3.36, 9.16, 26.94], [5.11, 6.37, 27.99], [-2.42, 4.53, 38.03], [0.35, 5.97, 37.59], [-0.33, 3.82, 36.29], [-1.73, 6.67, 36.4], [0.36, 5.96, 34.83], [-2.41, 4.53, 34.94], [-1.72, 6.67, 33.47], [-0.33, 3.82, 33.46], [-2.41, 4.54, 31.95], [0.3, 5.93, 32.02], [-0.34, 3.7, 30.55], [-1.88, 6.71, 30.46], [0.31, 5.92, 29.29], [-2.36, 4.31, 28.92], [-1.7, 6.62, 27.63], [-0.2, 4.13, 27.63], [1.75, 3.1, 38.03], [-2.42, 11.67, 37.59], [-3.1, 9.53, 36.29], [2.44, 5.25, 36.4], [-2.42, 11.67, 34.83], [1.75, 3.11, 34.94], [2.44, 5.25, 33.47], [-3.11, 9.53, 33.46], [1.73, 3.1, 32.01], [-2.4, 11.67, 32.03], [-3.21, 9.47, 30.61], [2.39, 5.24, 30.6], [-2.43, 11.7, 29.43], [1.75, 3.18, 28.93], [2.43, 5.5, 27.33], [-2.93, 9.98, 27.84], [0.36, 13.08, 38.03], [-3.81, 7.39, 37.59], [-4.49, 5.25, 36.29], [-5.89, 8.1, 36.4], [-3.8, 7.39, 34.83], [0.36, 13.09, 34.94], [-5.88, 8.1, 33.47], [-4.49, 5.25, 33.46], [0.39, 13.08, 31.98], [-3.84, 7.38, 32.02], [-4.44, 5.34, 30.46], [-5.93, 8.13, 30.55], [-4.13, 7.65, 28.77], [0.43, 13.21, 28.95], [2.01, 2.9, 25.88], [-4.51, 5.02, 27.81]], "relaxed_positions_A": [[4.62, 7.13, 6.77], [-0.24, 8.31, 7.43], [-0.24, 13.1, 7.43], [2.18, 7.13, 8.25], [5.69, 7.13, 8.07], [4.69, 5.93, 8.79], [-2.26, 8.33, 8.79], [0.15, 3.57, 8.89], [6.65, 7.14, 9.51], [2.2, 4.74, 9.43], [2.19, 2.39, 9.43], [-2.22, 10.7, 10.21], [1.2, 3.57, 10.18], [0.26, 2.37, 10.93], [0.26, 4.76, 10.93], [2.46, 7.13, 10.93], [2.27, 3.57, 11.49], [-2.48, 8.31, 11.61], [4.46, 5.95, 11.61], [6.92, 7.13, 12.27], [3.47, 7.13, 12.3], [2.47, 5.94, 12.99], [-4.47, 8.32, 12.99], [-2.16, 10.7, 12.99], [4.47, 7.13, 13.67], [-0.16, 11.88, 13.67], [-0.16, 9.51, 13.67], [2.31, 3.57, 14.36], [-1.16, 10.7, 14.36], [-2.16, 9.51, 15.05], [-2.16, 11.88, 15.05], [0.16, 7.13, 15.05], [-0.16, 10.7, 15.73], [-4.78, 8.32, 15.73], [2.16, 5.94, 15.73], [4.63, 7.13, 16.42], [1.16, 7.13, 16.42], [0.16, 5.94, 17.1], [0.16, 1.19, 17.1], [2.47, 3.57, 17.11], [2.16, 7.13, 17.79], [4.47, 4.75, 17.79], [-2.47, 9.51, 17.79], [0.0, 10.7, 18.48], [3.47, 3.57, 18.48], [-4.47, 9.51, 19.16], [2.47, 4.75, 19.16], [4.78, 7.13, 19.16], [-2.47, 10.7, 19.85], [-0.16, 8.32, 19.85], [-0.16, 13.07, 19.85], [2.31, 7.13, 20.54], [5.78, 7.14, 20.54], [4.78, 5.95, 21.22], [-2.15, 8.32, 21.21], [0.13, 3.51, 21.35], [6.77, 7.15, 21.91], [2.13, 4.73, 21.96], [2.15, 2.37, 22.01], [-2.31, 10.71, 22.59], [1.16, 3.55, 22.7], [0.21, 2.37, 23.46], [0.17, 4.74, 23.39], [2.52, 7.06, 23.28], [2.2, 3.6, 24.05], [-2.43, 8.36, 23.96], [4.56, 5.95, 24.04], [-6.82, 7.0, 24.78], [-3.4, 7.14, 24.61], [2.63, 6.1, 25.45], [-4.46, 8.32, 25.27], [-2.42, 7.18, 25.98], [-2.32, 7.13, 6.77], [-0.24, 1.18, 7.43], [-0.24, 5.97, 7.43], [-4.76, 7.13, 8.25], [-1.25, 7.13, 8.07], [-2.25, 5.93, 8.79], [4.68, 8.33, 8.79], [0.15, 10.7, 8.89], [-0.28, 7.14, 9.51], [2.2, 11.87, 9.43], [2.19, 9.52, 9.43], [-2.22, 3.57, 10.21], [1.2, 10.7, 10.18], [0.26, 9.5, 10.93], [0.26, 11.89, 10.93], [-4.48, 7.13, 10.93], [2.27, 10.7, 11.49], [4.46, 8.31, 11.61], [-2.48, 5.95, 11.61], [-0.01, 7.13, 12.27], [-3.47, 7.13, 12.3], [-4.47, 5.94, 12.99], [2.47, 8.32, 12.99], [-2.16, 3.57, 12.99], [-2.47, 7.13, 13.67], [-0.16, 4.75, 13.67], [-0.16, 2.38, 13.67], [2.31, 10.7, 14.36], [-1.16, 3.57, 14.36], [-2.16, 2.38, 15.05], [-2.16, 4.75, 15.05], [-6.78, 7.13, 15.05], [-0.16, 3.57, 15.73], [2.16, 8.32, 15.73], [-4.78, 5.94, 15.73], [-2.31, 7.13, 16.42], [-5.78, 7.13, 16.42], [0.16, 13.07, 17.1], [0.16, 8.32, 17.1], [2.47, 10.7, 17.11], [-4.78, 7.13, 17.79], [-2.47, 4.75, 17.79], [4.47, 9.51, 17.79], [0.0, 3.57, 18.48], [3.47, 10.7, 18.48], [2.47, 9.51, 19.16], [-4.47, 4.75, 19.16], [-2.16, 7.13, 19.16], [-2.47, 3.57, 19.85], [-0.16, 1.19, 19.85], [-0.16, 5.94, 19.85], [-4.63, 7.14, 20.54], [-1.15, 7.13, 20.53], [-2.15, 5.95, 21.21], [4.78, 8.34, 21.18], [0.1, 10.67, 21.31], [-0.16, 7.13, 21.9], [2.09, 11.88, 21.85], [2.11, 9.49, 21.91], [-2.34, 3.6, 22.59], [1.16, 10.7, 22.63], [0.18, 9.53, 23.39], [0.16, 11.89, 23.34], [-4.37, 7.13, 23.22], [2.21, 10.75, 23.91], [4.54, 8.33, 23.77], [-2.36, 5.98, 23.95], [0.1, 7.15, 24.69], [3.57, 7.22, 24.6], [-4.38, 5.96, 25.27], [2.61, 8.46, 25.22], [4.62, 7.43, 25.91], [-1.06, 8.76, 38.05], [1.71, 10.2, 37.62], [1.03, 8.05, 36.32], [-0.37, 10.9, 36.42], [1.72, 10.19, 34.86], [-1.05, 8.76, 34.96], [-0.36, 10.9, 33.5], [1.03, 8.05, 33.48], [-1.09, 8.8, 32.03], [1.76, 10.22, 31.99], [0.97, 8.02, 30.69], [-0.28, 10.91, 30.53], [1.85, 10.02, 29.22], [-1.16, 8.82, 29.12], [-0.31, 10.89, 27.57], [0.87, 7.98, 27.97], [3.11, 7.33, 38.05], [-1.06, 1.64, 37.62], [5.2, 6.63, 36.32], [3.8, 9.48, 36.42], [-1.06, 1.64, 34.86], [3.11, 7.34, 34.96], [3.8, 9.48, 33.5], [5.19, 6.62, 33.48], [3.12, 7.33, 32.04], [-1.02, 1.66, 32.06], [5.27, 6.74, 30.6], [3.95, 9.4, 30.54], [-0.85, 1.62, 28.76], [3.07, 7.33, 29.15], [3.3, 9.19, 26.95], [5.12, 6.26, 27.98], [-2.44, 4.48, 38.05], [0.33, 5.92, 37.62], [-0.36, 3.77, 36.32], [-1.75, 6.62, 36.42], [0.33, 5.91, 34.86], [-2.44, 4.48, 34.96], [-1.75, 6.63, 33.5], [-0.36, 3.77, 33.48], [-2.43, 4.48, 32.0], [0.27, 5.87, 32.0], [-0.36, 3.68, 30.51], [-1.85, 6.68, 30.49], [0.3, 5.85, 29.19], [-2.38, 4.19, 28.84], [-1.8, 6.54, 27.61], [-0.25, 4.01, 27.51], [1.72, 3.05, 38.05], [-2.45, 11.62, 37.62], [-3.13, 9.48, 36.32], [2.41, 5.2, 36.42], [-2.44, 11.62, 34.86], [1.72, 3.06, 34.96], [2.41, 5.2, 33.5], [-3.13, 9.48, 33.48], [1.7, 3.06, 32.06], [-2.43, 11.61, 32.04], [-3.26, 9.42, 30.58], [2.34, 5.18, 30.6], [-2.48, 11.64, 29.44], [1.72, 3.13, 28.84], [2.46, 5.43, 27.3], [-2.93, 9.97, 27.76], [0.33, 13.04, 38.05], [-3.84, 7.34, 37.62], [-4.52, 5.2, 36.32], [-5.92, 8.05, 36.42], [-3.83, 7.34, 34.86], [0.34, 13.04, 34.96], [-5.91, 8.05, 33.5], [-4.52, 5.2, 33.48], [0.36, 13.02, 32.0], [-3.85, 7.33, 32.02], [-4.43, 5.27, 30.48], [-5.94, 8.08, 30.6], [-4.15, 7.6, 28.8], [0.42, 13.15, 28.95], [2.01, 2.92, 25.88], [-4.55, 4.95, 27.84]], "largest_force_eV_per_A": 0.115}, "notes_on_the_results": {"warnings": ["The joined cell has rearranged, moving an atom of Li in LiZn by 2.8 Å, and another search could end elsewhere."]}, "run_times": ["structure search with the learned potential PET-MAD and D3 (224 atoms): 1,077 s on 16 vCPUs (AMD EPYC).", "r²SCAN+rVV10 potentials and edges of a bulk crystal in our DFT code (8 atoms): 7 s on 16 vCPUs (Intel Xeon).", "HSE06 band edges of a bulk crystal in our DFT code (8 atoms): 8 s on 16 vCPUs (AMD EPYC).", "r²SCAN+rVV10 relaxation of a slab in our DFT code, 3 runs (80 to 224 atoms): 32 to 1,760 s each on 16 vCPUs (AMD EPYC, Intel Xeon).", "r²SCAN+rVV10 single point of a slab in our DFT code (224 atoms): 265 s on 60 vCPUs (Intel Xeon).", "r²SCAN+rVV10 single point of a slab in our DFT code, 2 runs (80 to 144 atoms): 30 to 419 s each on 16 vCPUs (AMD EPYC)."]}